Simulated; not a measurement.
{"series": "Pairs of Cu on a site of Ga with a defect on a site of Ga in zinc-blende GaAs, at the charge 0", "what_changes": "the partner", "about": "These values are gathered from the members' own records, and the series may have further members that aren't given here. A pair of members is compared in the methods that have both. The methods disagree on it if two put it in opposite orders, each by more than any stated margin, and it's otherwise too close to tell if one is within that margin. Signs are counted likewise. A percentage is null where the mean size is within the margin. Agreement between methods doesn't show that they're right.", "quantities": [{"quantity": "the relaxation volume, in Å³", "methods_and_checks": ["Plane-wave PAW DFT, from supercells' stresses, with each method on its own lattice. Against measurements, and as a share of their mean size, HSE06 missed the volumes of 12 dopants in Si, Ge, GaAs and diamond by 20% on average, the pressure shifts of 16 levels in Si, Ge, GaAs and InP by 19%, and the traceless dipoles of 6 defects in Si and diamond by 26%, with every clear sign right. Most of those levels' shifts are largely the band's own. No other host was checked, and so no oxide or nitride."], "members": [{"member": "As on a site of Ga", "HSE06": -1.8, "DD-r²SCAN": -1.7, "r²SCAN": -1.5}, {"member": "Si on a site of Ga", "HSE06": -8.6, "DD-r²SCAN": -8.4, "r²SCAN": -8.7}, {"member": "Sn on a site of Ga", "HSE06": 6.1, "DD-r²SCAN": 6.0, "r²SCAN": 5.9}], "agreement": {"margin": 0.7, "all methods": {"on_each_member's_sign": {"agree": 3, "disagree": 0}, "on_each_pair's_order": {"agree": 3, "disagree": 0}}, "DD-r²SCAN against HSE06": {"on_each_member's_sign": {"agree": 3, "disagree": 0}, "on_each_pair's_order": {"agree": 3, "disagree": 0}, "mean_difference": 0.0667, "mean_absolute_difference_as_percent_of_the_mean_size": 2.4, "mean_absolute_difference_in_changes_between_members_as_percent_of_their_mean_size": 2.0}, "r²SCAN against HSE06": {"on_each_member's_sign": {"agree": 3, "disagree": 0}, "on_each_pair's_order": {"agree": 3, "disagree": 0}, "mean_difference": 0.0, "mean_absolute_difference_as_percent_of_the_mean_size": 3.6, "mean_absolute_difference_in_changes_between_members_as_percent_of_their_mean_size": 3.4}}}]}